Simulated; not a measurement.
{"series": "Covers on the 1.24 nm (111) film of TiSi2 (C54) with both faces ending in Si that, as cut, lies 0.28 Å above the next layer, of Si", "what_changes": "the element on its upper face, at 4.4 atoms per nm²", "about": "These values are gathered from the members' own records, and the series may have further members that aren't given here. A pair of members is compared in the methods that have both. The methods disagree on it if two put it in opposite orders, each by more than any stated margin, and it's otherwise too close to tell if one is within that margin. Signs are counted likewise. A percentage is null where the mean size is within the margin. Agreement between methods doesn't show that they're right.", "quantities": [{"quantity": "the change in the ballistic conductance along [1-10], in % of the bare film's", "methods_and_checks": ["Plane-wave DFT in VASP, for perfect, free-standing cuts through the crystal, relaxed in r²SCAN, and scaled to each other method's lattice. The cover has one atom in each repeat of the bare film, or 4.4 per nm². It's perfectly ordered, so it changes the bands but scatters nothing. Its atoms lie 4.8 Å apart, in rows that are 4.7 Å apart and run at 0° to [1-10] and 76° to [10-1]. Sizes are nominal. The ballistic conductance counts the open channels at 300 K, and isn't a resistivity. It hasn't been checked against measurements."], "members": [{"member": "Cl", "note": "Of the bare film. An atom moved by 0.7 Å from the ideal cut, so this has partly rebuilt itself, and may no longer have the named faces or the crystal's packing.", "r²SCAN": -9.0, "PBEsol": -8.0, "RPBE": -7.0}, {"member": "F", "note": "Of the bare film. An atom moved by 0.7 Å from the ideal cut, so this has partly rebuilt itself, and may no longer have the named faces or the crystal's packing.", "r²SCAN": -9.0, "PBEsol": -8.0, "RPBE": -8.0}, {"member": "H", "note": "Of the bare film. An atom moved by 0.7 Å from the ideal cut, so this has partly rebuilt itself, and may no longer have the named faces or the crystal's packing.", "r²SCAN": -31.0, "PBEsol": -30.0, "RPBE": -30.0}, {"member": "N", "note": "Of the bare film. An atom moved by 0.7 Å from the ideal cut, so this has partly rebuilt itself, and may no longer have the named faces or the crystal's packing.", "r²SCAN": -17.0, "PBEsol": -14.0, "RPBE": -16.0}, {"member": "O", "note": "An atom moved by 0.7 Å from the bare film, so this has partly rebuilt itself, and may no longer have the named faces or the crystal's packing. Of the bare film. An atom moved by 0.7 Å from the ideal cut, so this has partly rebuilt itself, and may no longer have the named faces or the crystal's packing.", "r²SCAN": -7.0, "PBEsol": -6.0, "RPBE": -8.0}], "agreement": {"margin": 3.0, "all methods": {"on_each_member's_sign": {"agree": 5, "disagree": 0}, "on_each_pair's_order": {"agree": 7, "disagree": 0, "too_close_to_tell": 3}}, "PBEsol against r²SCAN": {"on_each_member's_sign": {"agree": 5, "disagree": 0}, "on_each_pair's_order": {"agree": 7, "disagree": 0, "too_close_to_tell": 3}, "mean_difference": 1.4, "mean_absolute_difference_as_percent_of_the_mean_size": 9.6, "mean_absolute_difference_in_changes_between_members_as_percent_of_their_mean_size": 7.1}, "RPBE against r²SCAN": {"on_each_member's_sign": {"agree": 5, "disagree": 0}, "on_each_pair's_order": {"agree": 7, "disagree": 0, "too_close_to_tell": 3}, "mean_difference": 0.8, "mean_absolute_difference_as_percent_of_the_mean_size": 8.2, "mean_absolute_difference_in_changes_between_members_as_percent_of_their_mean_size": 10.7}}}, {"quantity": "the change in the ballistic conductance along [10-1], in % of the bare film's", "methods_and_checks": ["Plane-wave DFT in VASP, for perfect, free-standing cuts through the crystal, relaxed in r²SCAN, and scaled to each other method's lattice. The cover has one atom in each repeat of the bare film, or 4.4 per nm². It's perfectly ordered, so it changes the bands but scatters nothing. Its atoms lie 4.8 Å apart, in rows that are 4.7 Å apart and run at 0° to [1-10] and 76° to [10-1]. Sizes are nominal. The ballistic conductance counts the open channels at 300 K, and isn't a resistivity. It hasn't been checked against measurements."], "members": [{"member": "Cl", "note": "Of the bare film. An atom moved by 0.7 Å from the ideal cut, so this has partly rebuilt itself, and may no longer have the named faces or the crystal's packing.", "r²SCAN": -4.0, "PBEsol": -6.0, "RPBE": -2.0}, {"member": "F", "note": "Of the bare film. An atom moved by 0.7 Å from the ideal cut, so this has partly rebuilt itself, and may no longer have the named faces or the crystal's packing.", "r²SCAN": -4.0, "PBEsol": -5.0, "RPBE": -2.0}, {"member": "H", "note": "Of the bare film. An atom moved by 0.7 Å from the ideal cut, so this has partly rebuilt itself, and may no longer have the named faces or the crystal's packing.", "r²SCAN": -10.0, "PBEsol": -10.0, "RPBE": -10.0}, {"member": "N", "note": "Of the bare film. An atom moved by 0.7 Å from the ideal cut, so this has partly rebuilt itself, and may no longer have the named faces or the crystal's packing.", "r²SCAN": -9.0, "PBEsol": -11.0, "RPBE": -9.0}, {"member": "O", "note": "An atom moved by 0.7 Å from the bare film, so this has partly rebuilt itself, and may no longer have the named faces or the crystal's packing. Of the bare film. An atom moved by 0.7 Å from the ideal cut, so this has partly rebuilt itself, and may no longer have the named faces or the crystal's packing.", "r²SCAN": -7.0, "PBEsol": -7.0, "RPBE": -6.0}], "agreement": {"margin": 3.0, "all methods": {"on_each_member's_sign": {"agree": 3, "disagree": 0, "too_close_to_tell": 2}, "on_each_pair's_order": {"agree": 4, "disagree": 0, "too_close_to_tell": 6}}, "PBEsol against r²SCAN": {"on_each_member's_sign": {"agree": 5, "disagree": 0}, "on_each_pair's_order": {"agree": 4, "disagree": 0, "too_close_to_tell": 6}, "mean_difference": -1.0, "mean_absolute_difference_as_percent_of_the_mean_size": 14.7, "mean_absolute_difference_in_changes_between_members_as_percent_of_their_mean_size": 35.3}, "RPBE against r²SCAN": {"on_each_member's_sign": {"agree": 3, "disagree": 0, "too_close_to_tell": 2}, "on_each_pair's_order": {"agree": 4, "disagree": 0, "too_close_to_tell": 6}, "mean_difference": 1.0, "mean_absolute_difference_as_percent_of_the_mean_size": 14.7, "mean_absolute_difference_in_changes_between_members_as_percent_of_their_mean_size": 35.3}}}]}